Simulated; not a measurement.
{"series": "Solutes and the host's own atoms diffusing along the Σ9 (221)[1-10] symmetric tilt boundary of W (bcc)", "what_changes": "the moving element", "about": "These values are gathered from the members' own records, and the series may have further members that aren't given here. A pair of members is compared in the methods that have both. The methods disagree on it if two put it in opposite orders, each by more than any stated margin, and it's otherwise too close to tell if one is within that margin. Signs are counted likewise. A percentage is null where the mean size is within the margin. Agreement between methods doesn't show that they're right.", "quantities": [{"quantity": "activation energy in the easiest direction, in eV"}, {"quantity": "segregation energy of the lowest state, in eV (negative where it's bound)", "methods_and_checks": ["r²SCAN forms and saddles in the DFT code, from a learned potential's search, with the other methods as single points on those structures, scaled to their own lattices. They're at 0 K, with one defect in a small periodic cell. Each activation energy counts from the lowest state in its own cell, so a boundary that binds the mover can have a higher one than the crystal and still carry more. H, B, C, N and O were made to travel only as interstitials. This sort missed its lab check, of activation energies in metals. Differences between guests in one metal were off by 0.41 eV, or 148% of their measured size. Differences between metals' self-diffusion were off by 0.50 eV, or 54% of their measured size. Most guests' measurements are of the triple product, which includes segregation, and were compared with the route's top over the guest in the perfect crystal. The median of three of our higher-energy boundaries stood for a polycrystal. Each was taken in its easiest direction, though a real polycrystal needs the harder ones too."], "agreement": {"margin": 0.05, "all methods": {"on_each_pair's_order": {"agree": 18, "disagree": 2, "too_close_to_tell": 1}}, "PBEsol against r²SCAN": {"on_each_pair's_order": {"agree": 18, "disagree": 2, "too_close_to_tell": 1}, "mean_difference": 0.0371, "mean_absolute_difference_as_percent_of_the_mean_size": 2.7}, "RPBE against r²SCAN": {"on_each_pair's_order": {"agree": 20, "disagree": 0, "too_close_to_tell": 1}, "mean_difference": 0.189, "mean_absolute_difference_as_percent_of_the_mean_size": 6.6}}}, {"quantity": "activation energy in the easiest direction less the perfect crystal's, in eV"}, {"quantity": "activation energy of that mover's dilute flux in the easiest direction less the perfect crystal's, in eV (with the segregation energy counted)"}]}